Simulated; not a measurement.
{"reaction": "Rh(acac)(cod) + Si2H6 → RhH(cod) + CH3C(O)CHC(CH3)OSiH2SiH3", "what": "Exchange of ligands in the gas: acac on Rh changes places with H on the Si of Si2H6.", "abbreviations": {"acac": "acetylacetonate, C5H7O2", "cod": "1,5-cyclooctadiene, C8H12"}, "about": "One reaction of two uncharged molecules in the gas. The first is a precursor for atomic layer or chemical vapour deposition, a fragment of one or the product of its earlier exchanges, and the other a co-reactant, etchant, by-product or radical that it may meet. Such reactions run where doses overlap, and are only analogues of those on a surface. The reaction was listed by rule, so the same pair may react faster in another way, and its molecules may never have been made. Each is taken as a monomer, though some, such as BH3 and many of Al's, dimerise. Formulas show which atoms are joined, and no multiple bonds.", "method": {"program": "PySCF 2.15.1, in Gaussian basis sets with density fitting. Elements beyond Kr have scalar-relativistic core potentials, and lighter ones no relativity.", "search": "The learned potential OrbMol-v2 searched each molecule's shapes, conformers and spins. It sought the path from random guesses with the bonds half made, and by drawing the free molecules together, and followed each saddle down on both sides. Isomers of one complex are taken to interconvert freely.", "structures": "The lowest few forms of each molecule and the lowest path's saddles were relaxed in ωB97X-D3(BJ), in def2-TZVP with def2-SVP on C and H. So were that path's intermediates, and the reactants' complex and the deepest one where the potential binds them by over 34 kJ/mol, in one whole spin. That functional also gave the harmonic vibrations (by finite differences), the dipoles, the Mayer bond orders and the Hirshfeld charges, whose free atoms are spherical, spin-restricted Hartree–Fock ones.", "energies": "Single points on those structures in def2-TZVPD, with no counterpoise correction. ωB97M-V is the main method, and each molecule has the spin that is lowest in it. Open shells are unrestricted, and so is a singlet saddle, pair's complex or molecule with a partly filled d shell, where ωB97X-D3(BJ) finds that lower. Those states were tested for stability only in that functional, from which the others start. The d⁰ molecules of Cr, Ru and Os were tested too, unless a doubt says otherwise, but are taken as open shells only where all four functionals prefer that by 8 kJ/mol or more, since exact exchange favours it. Other singlet molecules are restricted and untested. r²SCAN has no exact exchange, and usually puts barriers too low. Spin–orbit coupling is left out, but for the levels of free O, OH and halogen atoms, which are from separate first-order PBE0 runs in our DFT code.", "thermal_terms": "Ideal gases at 1 bar, of rigid rotors with unscaled harmonic vibrations, each in one conformer. The entropy of modes under about 100 cm⁻¹ is damped by Grimme's formula. All the methods share these terms.", "rates": "Transition-state theory from the free reactants over each saddle, with Eckart's tunnelling. That is in series with their meeting, as hard spheres 5 Å across, and with the products' parting, by detailed balance with such a meeting (or for a single product, with its falling apart at kT/h). They're forward rates, in the limit of high pressure, with any complex in a steady state. An error of 10 kJ/mol changes one eightfold at 300 °C. The shared entropies' error can be tenfold too, and isn't in the spread."}, "known_errors": ["Against measurements on small molecules, ωB97M-V missed three of our five marks. Its reaction enthalpies are off by 7 kJ/mol on average (8%) in 27 cases with no transition metal, which passed, and by 20 (24%) in 14 with one, which missed. Its 16 rates of abstraction are off threefold on average, which passed. Its 12 other rates are off twentyfold, and their changes between like cases by 106%, which missed. The worst are its only two of transition metals: Ti(NMe2)4 with NH3 is ten million times too slow, for no known reason, and Fe(CO)4 with H2, which changes spin, 20,000 times too fast. Its 20 activation energies are off by 7 kJ/mol (42%), which missed. In that order CCSD(T), which lacks that Ti case, is off by 6%, 16%, elevenfold, eightfold and 21%. Four more cases have no calculated rate. Nearly all the rates are of silanes and germanes, and none is of Mo, W, Ru, Rh or Ir, nor of an exchange between centres, a silylation, an addition to an oxo or a transfer of O.", "In 47 random cases with a rate, most of them small, a separate search from other random starts gave one over ten times higher in 1 (2%), by 300,000 times, and over ten times lower in 2.", "DFT refines only the potential's lowest saddle for a stage, unless that fails. "], "molecules": {"Rh(acac)(cod)": {"spin": "singlet", "reacting_bonds": ["Rh–O 2.05 Å, order 0.35; summed over that group's 2 donor atoms, 0.70"], "charges_e": ["Rh +0.34"], "dipole_D": 0.47, "symmetry_number": 2}, "Si2H6": {"spin": "singlet", "reacting_bonds": ["Si–H 1.49 Å, order 0.95"], "charges_e": ["Si +0.20"], "dipole_D": 0.0, "symmetry_number": 6}, "RhH(cod)": {"spin": "singlet", "reacting_bonds": ["Rh–H 1.59 Å, order 0.89"], "charges_e": ["Rh +0.26"], "dipole_D": 2.25, "symmetry_number": 1}, "CH3C(O)CHC(CH3)OSiH2SiH3": {"spin": "singlet", "reacting_bonds": ["Si–O 1.70 Å, order 0.93; summed over that group's 2 donor atoms, 1.09"], "charges_e": ["Si +0.28"], "dipole_D": 3.68, "symmetry_number": 1}}, "reaction_enthalpy_at_298_K_kJ_mol": {"ωB97M-V": 143.4, "PW6B95-D3(BJ)": 141.9, "PBE0-D3(BJ)": 146.8, "r²SCAN-D4": 160.3, "range": "18.4 kJ/mol, 12% of their mean size", "signs": "agree"}, "of_which_zero_point_kJ_mol": 0.1, "reaction_entropy_at_298_K_J_mol_K": 40.3, "ωB97M-V_reaction_free_energy_at_1_bar_kJ_mol": {"100 °C": 128.2, "200 °C": 123.9, "300 °C": 119.7, "400 °C": 115.4}, "paths": [{"whole_spin": "singlet", "tries": 224, "path": "The lowest found. A lower one may exist.", "stages": [{"saddle_between": "the reactants' complex and the products' complex, by descents in DFT", "imaginary_mode_cm-1": "120i", "enthalpy_over_the_free_reactants_at_298_K_kJ_mol": {"ωB97M-V": 77.3, "PW6B95-D3(BJ)": 71.6, "PBE0-D3(BJ)": 72.4, "r²SCAN-D4": 74.8, "range": "5.7 kJ/mol, 8% of their mean size", "signs": "agree"}, "of_which_zero_point_kJ_mol": 5.2, "entropy_at_298_K_J_mol_K": -166.2, "parting": ["Rh–O 2.10 Å, order 0.31; summed over that group's 2 donor atoms, 0.41", "Si–H 1.57 Å, order 0.62"], "forming": ["Rh–H 1.72 Å, order 0.34", "Si–O 2.13 Å, order 0.35; summed over that group's 2 donor atoms, 0.39"], "other_bonds_between_the_two": ["Rh–Si 2.77 Å, order 0.22"], "charge_on_the_first_reactants_atoms_e": 0.15, "structure_Å": "Rh 0.00 0.00 0.00; C 2.71 -1.24 -3.35; H 2.91 -2.26 -3.71; H 3.49 -0.96 -2.62; H 2.79 -0.54 -4.19; C 1.36 -1.10 -2.71; O 1.08 0.07 -2.28; C 0.50 -2.21 -2.64; H 0.79 -3.10 -3.20; C -0.71 -2.28 -1.91; C -1.62 -3.46 -2.13; H -2.57 -3.09 -2.54; H -1.20 -4.21 -2.81; H -1.86 -3.93 -1.16; O -1.11 -1.44 -1.05; C 1.44 1.20 0.94; H 1.84 1.86 0.16; C 0.16 1.53 1.44; H -0.32 2.43 1.03; C -0.41 1.08 2.77; H -0.01 1.70 3.59; H -1.50 1.27 2.73; C -0.18 -0.42 3.03; H 0.76 -0.58 3.56; H -0.97 -0.80 3.69; C -0.19 -1.21 1.73; H -1.08 -1.82 1.53; C 0.98 -1.55 1.02; H 0.93 -2.42 0.35; C 2.39 -1.11 1.38; H 3.02 -1.31 0.50; H 2.79 -1.72 2.20; C 2.47 0.39 1.72; H 3.47 0.76 1.48; H 2.33 0.56 2.80; Si -3.02 1.79 -2.08; H -3.03 3.03 -1.25; H -3.83 0.77 -1.35; H -3.75 2.10 -3.35; Si -0.82 1.02 -2.44; H -1.05 -0.11 -3.37; H -0.49 1.36 -0.94; H -0.12 2.16 -3.09"}], "lowest_complexes_found": [{"what": "the products' complex", "enthalpy_over_the_free_reactants_at_298_K_kJ_mol": {"ωB97M-V": -49.1, "PW6B95-D3(BJ)": -41.4, "PBE0-D3(BJ)": -36.0, "r²SCAN-D4": -27.5, "range": "21.6 kJ/mol, 56% of their mean size", "signs": "agree"}, "entropy_at_298_K_J_mol_K": -158.6, "parting": ["Rh–O 3.29 Å, order 0.00", "Si–H 1.90 Å, order 0.33"], "forming": ["Rh–H 1.59 Å, order 0.62", "Si–O 1.70 Å, order 0.94"], "other_bonds_between_the_two": ["Rh–Si 2.33 Å, order 0.82", "Rh–Si 2.25 Å, order 0.88"], "charge_on_the_first_reactants_atoms_e": 0.16}]}], "rates": {"°C": [100, 200, 300, 400], "log10_rate_constant_cm3_per_molecule_and_s": {"ωB97M-V": [-27.6, -23.8, -22.2, -21.1], "PW6B95-D3(BJ)": [-27.4, -23.4, -21.7, -20.6], "PBE0-D3(BJ)": [-28.1, -23.8, -21.8, -20.7], "r²SCAN-D4": [-29.9, -25.1, -22.3, -20.9], "range": [2.5, 1.7, 0.6, 0.5]}, "ωB97M-V_log10_chance_per_collision": [-18.1, -14.4, -12.8, -11.7], "ωB97M-V_limited_at_300_°C_by": "a saddle", "ωB97M-V_tunnelling_factor_at_the_highest_saddle": [1.0, 1.0, 1.0, 1.0]}, "run_times": ["search over shapes, conformers and spins, with the learned potential OrbMol-v2 (35 atoms): 163 s on 16 vCPUs (AMD EPYC).", "ωB97X-D3(BJ) relaxations and vibrations, and single points in four functionals, in PySCF (35 atoms): 6,096 s on 16 vCPUs (AMD EPYC).", "search over shapes, conformers and spins, with the learned potential OrbMol-v2, 3 runs (8 to 22 atoms): 16 to 72 s each on 4 vCPUs (Intel Xeon).", "ωB97X-D3(BJ) relaxations and vibrations, and single points in four functionals, in PySCF (8 atoms): 60 s on 4 vCPUs (AMD EPYC).", "ωB97X-D3(BJ) relaxations and vibrations, and single points in four functionals, in PySCF, 2 runs (21 to 22 atoms): 1,073 to 1,527 s each on 8 vCPUs (AMD EPYC).", "search for a reaction's path, with the learned potential OrbMol-v2 (43 atoms): 5,425 s on 16 vCPUs (AMD EPYC).", "ωB97X-D3(BJ) saddle search and vibrations, and single points in four functionals, in PySCF (43 atoms): 24,195 s on 32 vCPUs (AMD EPYC).", "ωB97X-D3(BJ) relaxation of a complex, its vibrations, and single points in four functionals, in PySCF (43 atoms): 12,183 s on 32 vCPUs (AMD EPYC).", "search for a reaction's path, with the learned potential OrbMol-v2 (43 atoms): 2,554 s on 32 vCPUs (AMD EPYC)."]}